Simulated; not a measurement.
{"title": "Diffusion of Br through ZrSi₂, as an interstitial", "series": ["Br in silicides, between the sites", "Light impurities in ZrSi₂, between the sites"], "method": "Plane-wave PAW DFT in VASP 6.6.1, in a neutral periodic cell of the ideal crystal, of fixed size, with no spin–orbit coupling. The supercells have no spin, though PBEsol tested the guest's main structures for a moment. The learned potentials PET-MAD-S 1.6 and PET-OMat-S 1.0 proposed structures and shaped the optimiser's steps, and give none of the values. r²SCAN relaxed them with quicker settings: a coarse 2×2×2 k-mesh, a smearing of 0.2 eV, a cutoff of 400 eV, and softer PAW datasets, some with fewer semicore shells. Those also gave the guest's force constants, by central differences with the host held still. Its final energies are single points at 500 eV, with the recommended or harder datasets, on a 4×4×4 mesh in the coarse mesh's density (Harris's energy), extrapolated from a smearing of 0.1 eV to none. For those each structure was given any symmetry that it had within 0.1 Å, and stretched to those datasets' lattice, which was relaxed at 800 eV. r²SCAN+rVV10, PBEsol and RPBE gave single points at those structures on the coarse mesh, stretched to each one's own lattice (for r²SCAN+rVV10 only to first order, by the pressure), and take r²SCAN's correction for the mesh and its force constants. Each relaxed its own gases and elements.", "search": "Between them the potentials found 47 forms and tried 214 paths. r²SCAN's runs on those that could matter numbered 73 for single points, 4 for relaxations and 10 for searches for saddles. Each new saddle that converged was followed down to its ends. Twenty random cases were searched again, harder and from another seed but with the same potentials. They gave no path that was over 0.02 eV (1%) lower. The guest may push out a host atom that stays near, but the crystal has no other defect. In a real film, grain boundaries are often much faster than the lattice.", "definitions": "A migration barrier is the highest saddle of the lowest path found on which the guest can travel without end in those directions, over its lowest form. Directions are on the conventional cell's three axes. The diffusivity is a lone interstitial's, from harmonic transition-state theory for each hop found, summed over the crystal's network of them. It counts only the guest's own vibrations, and leaves out the host's, tunnelling, recrossing, expansion, melting and changes of phase. The theory fails where a barrier is under a few kT, and an error of 0.1 eV is 0.75 decades at 400 °C. The activation energy and D₀ are those of the tangent to ln D against 1/kT. The permeability is the interstitials' steady flux times a film's thickness, with 1 bar of each named gas on one side and no guest on the other. It assumes a dilute solution, surfaces in equilibrium with the gases, and that no compound of the guest forms, so under a reactive gas it's only a coefficient, to be scaled down to the guest's real activity. A relaxation volume is the defect's swelling of the crystal at a fixed shape: the rise in the cell's pressure times its volume, over the bulk modulus for an even scaling of the perfect crystal. A free crystal's can differ much where the crystal is anisotropic or its atoms shift under pressure, and a small one even in sign. The strain energy is roughly what the even swelling would release, and hasn't been taken off.", "known_errors": "We found no sound measurement for this sort of guest and host, so these values are unchecked. In tests, a still finer mesh moved barriers by up to 0.04 eV (3%) in eight cases, harder datasets at 600 eV by up to 0.01 eV (1%) in six, and a self-consistent density by as much in five. The fine mesh's own correction can be 0.2 eV (about 10%), so the path that the coarse one chose may not be quite the lowest. The cell's size wasn't tested. Relaxation volumes come from the coarse mesh, and were up to 12% off for five interstitials, and probably about 20% for copper's vacancy, though one doubtful test gave 50%. A hop that seemed to lie well under the highest had only one single point, which can miss its top.", "doubts": ["Some of these results are doubtful; see the notes after them."], "host": {"name": "ZrSi₂", "structure": "ZrSi₂ type (C49)", "space_group": "Cmcm (63)", "r²SCAN lattice constants, Å": [3.688, 14.867, 3.666], "r²SCAN bulk modulus, under a uniform stretch with no relaxation, GPa": 136, "supercell": "120 sites, about 14 Å or more from their images", "formation energy, eV per atom": {"r²SCAN": -0.66, "r²SCAN+rVV10": -0.68, "PBEsol": -0.76, "RPBE": -0.63}, "r²SCAN mean Bader charges, e": {"Zr": 1.41, "Si": -0.71}}, "traps": "In r²SCAN, the Si vacancy binds this guest by 3.96 eV. In r²SCAN, the Zr vacancy binds this guest by 2.63 eV. That vacancy isn't a plain one: with the guest a host atom leaves its site. With vacancies in equilibrium, r²SCAN has at most about 10^-23 of the guests as interstitials at 400 °C. So a measured diffusivity would be that much lower, unless the guest moves faster with vacancies, which wasn't calculated. Such traps lower the effective diffusivity, but not the steady permeation by interstitials.", "values": {"migration barrier within the (0 1 0) plane, eV": {"static": {"r²SCAN": 1.2, "r²SCAN+rVV10": 1.22, "PBEsol": 1.21, "RPBE": 1.13}, "with zero-point energies": {"r²SCAN": 1.19, "r²SCAN+rVV10": 1.21, "PBEsol": 1.2, "RPBE": 1.12}}, "migration barrier in all three dimensions, eV": {"static": {"r²SCAN": 2.89, "r²SCAN+rVV10": 2.96, "PBEsol": 2.89, "RPBE": 2.68}, "with zero-point energies": {"r²SCAN": 2.9, "r²SCAN+rVV10": 2.97, "PBEsol": 2.89, "RPBE": 2.68}}, "agreement": "r²SCAN, r²SCAN+rVV10, PBEsol and RPBE put the lowest static barrier from 1.13 to 1.22 eV, a spread of 8% of r²SCAN's value.", "diffusivity in the fastest direction": {"direction, in r²SCAN at 400 °C": "along [1 0 0]", "log₁₀ D, with D in m²/s": {"100 °C": {"r²SCAN": -23.5, "r²SCAN+rVV10": -23.8, "PBEsol": -23.7, "RPBE": -22.6}, "400 °C": {"r²SCAN": -16.3, "r²SCAN+rVV10": -16.5, "PBEsol": -16.3, "RPBE": -15.8}, "800 °C": {"r²SCAN": -12.9, "r²SCAN+rVV10": -13.0, "PBEsol": -12.9, "RPBE": -12.6}}, "activation energy at 400 °C, eV": {"r²SCAN": 1.21, "r²SCAN+rVV10": 1.23, "PBEsol": 1.23, "RPBE": 1.14}, "log₁₀ D₀ at 400 °C, with D₀ in m²/s": {"r²SCAN": -7.2, "r²SCAN+rVV10": -7.2, "PBEsol": -7.1, "RPBE": -7.2}}, "diffusivity in the slowest direction": {"direction, in r²SCAN at 400 °C": "along [0 1 0]", "log₁₀ D, with D in m²/s": {"100 °C": {"r²SCAN": -45.7, "r²SCAN+rVV10": -46.7, "PBEsol": -45.7, "RPBE": -42.8}, "400 °C": {"r²SCAN": -28.3, "r²SCAN+rVV10": -28.8, "PBEsol": -28.3, "RPBE": -26.7}, "800 °C": {"r²SCAN": -20.2, "r²SCAN+rVV10": -20.5, "PBEsol": -20.2, "RPBE": -19.2}}, "activation energy at 400 °C, eV": {"r²SCAN": 2.9, "r²SCAN+rVV10": 2.97, "PBEsol": 2.89, "RPBE": 2.68}, "log₁₀ D₀ at 400 °C, with D₀ in m²/s": {"r²SCAN": -6.6, "r²SCAN+rVV10": -6.6, "PBEsol": -6.7, "RPBE": -6.6}}, "log₁₀ of the permeability in the fastest direction, in atoms m⁻¹ s⁻¹": {"under Br₂": {"100 °C": {"r²SCAN": -65.3, "r²SCAN+rVV10": -63.9, "PBEsol": -64.4, "RPBE": -67.5}, "400 °C": {"r²SCAN": -28.5, "r²SCAN+rVV10": -27.7, "PBEsol": -27.9, "RPBE": -29.7}, "800 °C": {"r²SCAN": -11.2, "r²SCAN+rVV10": -10.8, "PBEsol": -10.8, "RPBE": -12.0}}, "under HBr and H₂": {"100 °C": {"r²SCAN": -73.0, "r²SCAN+rVV10": -71.5, "PBEsol": -72.0, "RPBE": -74.3}, "400 °C": {"r²SCAN": -32.9, "r²SCAN+rVV10": -32.1, "PBEsol": -32.3, "RPBE": -33.7}, "800 °C": {"r²SCAN": -14.2, "r²SCAN+rVV10": -13.7, "PBEsol": -13.7, "RPBE": -14.6}}}}, "the lowest form, in r²SCAN": {"form": "The guest is on a site of Si, 0.06 Å from its centre. An atom of Si (4.1 Å from the guest) lies off the sites, or shares one.", "guest's nearest atoms' distances, Å": {"Si": [2.84, 2.86, 2.87, 2.87, 3.42, 3.46, 3.46, 3.49, 3.63], "Zr": [2.85, 2.87, 2.88, 2.88]}, "guest's Bader charge, e": -0.67, "guest's Bader volume, Å³": 21.2, "quanta of the guest's vibrations, meV": [16, 18, 19], "relaxation volume, Å³": 26.9, "strain energy of the fixed cell, eV": 0.15, "atoms around the guest (x y z from it, Å)": "Si -2.12 -0.01 1.89; Zr -0.03 2.15 1.87; Si 2.31 -0.20 1.68; Si 1.99 0.01 -2.06; Zr -0.02 2.13 -1.93; Si -2.04 0.02 -2.03; Zr -1.95 -2.12 -0.05; Zr 1.91 -2.16 -0.10; Si -0.01 -2.93 1.78; Si -1.84 2.93 -0.05; Si 1.80 2.96 -0.04; Si -0.03 -2.93 -1.89"}, "the highest saddle for travel within the (0 1 0) plane, in r²SCAN": {"on a hop in which": "an atom of Si moves 1.47 Å", "form": "The guest lies 0.8 Å from the nearest site, which is one of Si. Sites with no atom of their own within 0.7 Å: Si (0.8 Å from the guest), Si (1.8 Å from the guest). An atom of Si (2.7 Å from the guest) lies off the sites, or shares one. An atom of Si (2.9 Å from the guest) lies off the sites, or shares one.", "guest's nearest atoms' distances, Å": {"Zr": [2.65, 2.71, 3.21, 3.32], "Si": [2.7, 2.82, 2.94, 3.08, 3.18, 3.2, 3.33, 3.39]}, "guest's Bader charge, e": -0.71, "guest's Bader volume, Å³": 21.4, "quanta of the guest's vibrations, meV": [11, 14, 27], "relaxation volume, Å³": 29.3, "strain energy of the fixed cell, eV": 0.18, "atoms around the guest (x y z from it, Å)": "Zr -0.47 2.25 -1.31; Si -0.44 -0.80 2.54; Zr 1.42 -2.17 0.76; Si -2.50 0.02 -1.31; Si 1.41 0.66 -2.50; Si 1.73 0.03 2.55; Si -0.71 -0.03 -3.10; Si -0.42 -2.95 -1.17; Zr -2.32 -2.12 0.68; Zr -0.44 2.07 2.56; Si 1.36 2.97 0.64; Si 3.32 0.01 0.66"}, "the highest saddle for travel in all three dimensions, in r²SCAN": {"on a hop in which": "the guest moves 3.06 Å, an atom of Si moves 2.35 Å, an atom of Si moves 2.2 Å and an atom of Si moves 2.18 Å", "form": "The guest lies 1.56 Å from the nearest site, which is one of Si. Sites with no atom of their own within 0.7 Å: Si (1.6 Å from the guest), Si (1.9 Å from the guest). An atom of Si (2.9 Å from the guest) lies off the sites, or shares one. An atom of Si (5.5 Å from the guest) lies off the sites, or shares one.", "guest's nearest atoms' distances, Å": {"Zr": [2.47, 2.53], "Si": [2.66, 2.81, 2.86, 3.13, 3.15]}, "guest's Bader charge, e": -0.72, "guest's Bader volume, Å³": 21.0, "quanta of the guest's vibrations across the path, meV": [24, 34], "relaxation volume, Å³": 36.7, "strain energy of the fixed cell, eV": 0.28, "atoms around the guest (x y z from it, Å)": "Zr -0.95 0.97 -2.07; Zr -0.94 0.83 2.19; Si 1.14 -1.36 -1.98; Si 1.34 -1.37 2.05; Si -0.85 -2.11 1.73; Si 2.85 -1.29 0.05; Si -2.66 1.69 0.06; Si 0.95 2.70 1.63; Zr 2.83 0.84 -1.81; Si -2.71 -1.28 -1.78"}, "path": {"about": "These hops can be repeated without end, with any steps between forms that differ by under 0.35 Å, which are taken to have no barrier and aren't listed. Energies here are r²SCAN's with the quicker settings, which can be 0.1 eV or more off, over form A, which is the lowest. A form with no energy wasn't fully relaxed in DFT, and its shape may be a learned potential's.", "forms": {"A": {"energy, eV": 0.0, "form": "The guest is on a site of Si, 0.06 Å from its centre. An atom of Si (4.1 Å from the guest) lies off the sites, or shares one.", "guest's nearest atoms' distances, Å": {"Si": [2.84, 2.86, 2.87, 2.87, 3.42, 3.46, 3.46, 3.49, 3.63], "Zr": [2.85, 2.87, 2.88, 2.88]}}, "B": {"energy, eV": 0.21, "form": "The guest is on a site of Si, 0.38 Å from its centre. An atom of Si (2.6 Å from the guest) lies off the sites, or shares one.", "guest's nearest atoms' distances, Å": {"Si": [2.61, 2.65, 2.65, 3.12, 3.12, 3.35, 3.37, 3.37], "Zr": [2.64, 2.94, 2.97, 2.97]}}, "C": {"energy, eV": null, "form": "The guest lies 0.9 Å from the nearest site, which is one of Si. Sites with no atom of their own within 0.7 Å: Si (0.9 Å from the guest), Si (1.7 Å from the guest). An atom of Si (2.7 Å from the guest) lies off the sites, or shares one. An atom of Si (3.0 Å from the guest) lies off the sites, or shares one.", "guest's nearest atoms' distances, Å": {"Zr": [2.64, 2.69, 3.29, 3.39], "Si": [2.73, 2.86, 3.01, 3.08, 3.13, 3.19, 3.31, 3.33]}}}, "hops": [{"from": "A", "to": "B", "in which": "an atom of Si moves 2.01 Å and an atom of Si moves 1.82 Å", "top, eV": 1.13}, {"from": "B", "to": "C", "in which": "an atom of Si moves 1.47 Å", "top, eV": 1.2}, {"from": "C", "to": "B", "in which": "an atom of Si moves 1.47 Å", "top, eV": 1.2}, {"from": "B", "to": "A", "in which": "an atom of Si moves 2.01 Å and an atom of Si moves 1.82 Å", "top, eV": 1.13}]}, "notes_on_the_results": {"doubts": ["In the lowest interstitial at least one of the host's atoms has left its own site, which may take a high barrier. The values assume that such an atom stays near, though it may go off altogether and leave the guest with a vacancy.", "The fixed cell holds 0.28 eV of strain with the highest saddle of a further direction, and in a larger one its energy would probably be lower by half of that or more.", "At a limiting saddle it's mostly the host's atoms that move, so its prefactor assumes a quantum of 20 meV for them."]}, "run_times": ["a perfect crystal, relaxed in r²SCAN in VASP, 4 runs (2 to 6 atoms): 74 to 1,151 s each on 32 vCPUs (AMD EPYC, Intel Xeon).", "a perfect crystal, relaxed in PBEsol in VASP, 3 runs (2 to 6 atoms): 35 to 1,003 s each on 32 vCPUs (AMD EPYC).", "a perfect crystal, relaxed in RPBE in VASP, 3 runs (2 to 6 atoms): 33 to 723 s each on 32 vCPUs (AMD EPYC, Intel Xeon).", "a perfect crystal, relaxed in r²SCAN+rVV10 in VASP, 3 runs (2 to 6 atoms): 77 to 1,486 s each on 32 vCPUs (AMD EPYC).", "a reference gas, relaxed in r²SCAN in VASP, with its vibrations, 3 runs (2 atoms): 171 to 225 s each on 16 vCPUs (AMD EPYC).", "a reference gas, relaxed in PBEsol in VASP, with its vibrations, 3 runs (2 atoms): 78 to 195 s each on 16 vCPUs (AMD EPYC).", "a reference gas, relaxed in RPBE in VASP, with its vibrations, 3 runs (2 atoms): 80 to 177 s each on 16 vCPUs (AMD EPYC).", "a reference gas, relaxed in r²SCAN+rVV10 in VASP, with its vibrations, 3 runs (2 atoms): 389 to 766 s each on 16 vCPUs (AMD EPYC).", "single points in r²SCAN and r²SCAN+rVV10 in VASP, with Bader charges by critic2, and r²SCAN's levels on the fine mesh, 9 runs (120 to 121 atoms): 3,557 to 9,791 s each on 32 vCPUs (AMD EPYC, Intel Xeon).", "a PBEsol single point in VASP, on the coarse mesh, 9 runs (120 to 121 atoms): 713 to 1,493 s each on 16 vCPUs (AMD EPYC, Intel Xeon).", "a RPBE single point in VASP, on the coarse mesh, 9 runs (120 to 121 atoms): 782 to 2,736 s each on 16 vCPUs (AMD EPYC, Intel Xeon).", "a search for forms and paths with the learned potential PET-MAD-S 1.6, which only proposes structures (121 atoms): 1,682 s on 8 vCPUs (AMD EPYC).", "a search for forms and paths with the learned potential PET-OMat-S 1.0, which only proposes structures (121 atoms): 1,139 s on 8 vCPUs (AMD EPYC).", "the choice of the next runs, with any further paths from the learned potential PET-MAD-S 1.6, 11 runs: 2 to 421 s each on 4 vCPUs (AMD EPYC, Intel Xeon).", "a r²SCAN single point in VASP, to screen a proposed structure, 73 runs (121 atoms): 630 to 1,987 s each on 16 vCPUs (AMD EPYC, Intel Xeon).", "a r²SCAN relaxation in VASP, with the guest's force constants, 4 runs (121 atoms): 2,431 to 3,925 s each on 32 vCPUs (AMD EPYC, Intel Xeon).", "a r²SCAN search for a saddle in VASP, with the guest's force constants and a descent to its ends, 10 runs (121 atoms): 3,491 to 24,393 s each on 32 vCPUs (AMD EPYC, Intel Xeon).", "PBEsol single points in VASP, with and without spin, 2 runs (121 atoms): 2,036 to 2,956 s each on 16 vCPUs (AMD EPYC)."]}